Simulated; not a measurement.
{"formula": "Cs8Sb2Po", "space_group": "Immm", "property": "orbital make-up of the electronic states", "method": {"name": "r²SCAN+rVV10, with Löwdin's projections of the states", "program": "our DFT code", "known_error": "In our tests on 61 crystals, our DFT code and VASP agreed within 0.05 eV on a centre and 1 point on a share nine times in ten, but another choice of orbitals often changes a share by 10 to 60% of itself, and typically moves a centre by 0.1 eV, or by 0.3 for an early metal's d and 0.7 for a metal's p."}, "notes": ["Our DFT code projects the states on free atoms' orbitals, made orthogonal by Löwdin's method, and our own script averages over energy, so counts and shares are approximate.", "A shell's centre is the mean energy of the middle 80% of its filled states, over all its element's atoms, and its marks are the means around their 10% and 90% points. Its count includes its share of the bonds, so a formally empty shell has one too.", "Energies are from the valence-band top, and states are counted down to −17 eV. A shell may have gaps between its marks, so its centre is a mean and needn't be a level. Weight in a distant band can pull a mark far out, and the centre too.", "The shares of the highest filled and the lowest empty state are means over any states that are degenerate with them. Those within 0.3 eV can differ, since a flatter band nearby can outweigh that state.", "The empty d shell of Cs isn't projected on, so the other atoms' shares take in part of that weight.", "These states are calculated without spin–orbit coupling, which would split Cs 5p, Po 6p and Sb 5p.", "The remaining notes are on the crystal's structure and ground state.", "Nearly all the compounds of Po from which the hull is built are copies of like elements' compounds, so a missing competing phase is likelier than usual.", "Without spin–orbit coupling, a narrow gap in r²SCAN+rVV10 of a compound of Sb, Te, Hg or Tl can be too wide as well as too narrow."], "caution": "Some of these results are doubtful; see the notes after them.", "values": {"filled_shells": {"Cs 5p": {"electrons_per_atom": 6.0, "centre_eV": -10.04, "lower_mark_eV": -10.8, "upper_mark_eV": -9.5}, "Sb 5s": {"electrons_per_atom": 1.8, "centre_eV": -7.11, "lower_mark_eV": -7.7, "upper_mark_eV": -7.0}, "Sb 5p": {"electrons_per_atom": 4.8, "centre_eV": -0.35, "lower_mark_eV": -0.6, "upper_mark_eV": -0.1}, "Po 6p": {"electrons_per_atom": 5.3, "centre_eV": -1.85, "lower_mark_eV": -2.0, "upper_mark_eV": -1.7}}, "shares_within_0.3_eV_of_the_valence_band_top_percent": {"Sb 5p": 85, "Po 6p": 1, "the rest": 15}, "shares_within_0.3_eV_of_the_conduction_band_bottom_percent": {"Sb 5p": 7, "Sb 5s": 7, "Po 6p": 1, "the rest": 85}, "shares_of_the_highest_filled_state_percent": {"Sb 5p": 91, "the rest": 9}, "shares_of_the_lowest_empty_state_percent": {"Sb 5s": 10, "Sb 5p": 3, "the rest": 87}}, "structure": {"cell": {"a": 6.309, "b": 9.279, "c": 18.991}, "sites": [["Cs", "4g", 0, 0.2824, 0], ["Cs", "4i", 0, 0, 0.1741], ["Cs", "8l", 0, 0.2308, 0.345], ["Sb", "4j", 0.5, 0, 0.3179], ["Po", "2b", 0, 0.5, 0.5]], "relaxed_in": "r²SCAN+rVV10", "starting_structure": "a guess, made by putting other elements into another crystal's structure, with its cell estimated from like compounds, by learned potentials and a fit to DFT's volumes"}, "ground_state": {"method": "r²SCAN+rVV10", "program": "our DFT code", "energy_above_hull_meV_per_atom": 3, "magnetic_order": "none"}, "notes_on_the_results": {"notes": ["The highest energy at which Cs 5p holds most of the states is −9.38 eV, and the next band begins 2.10 eV above that.", "The rest of the states lies in shells that aren't named, such as most elements' outer s, or in no orbital, as between the atoms. At the conduction-band bottom it is so large that the named shells are a poor description. Most metals' empty p shells aren't projected on, so their neighbours' counts and shares take in part of that weight."]}, "run_times": {"this_property": ["Our DFT code, r²SCAN+rVV10 single point with density of states (11 atoms, 5×5×5 k-mesh, 10×10×10 k-mesh for the density of states): 32 s on 16 vCPUs (AMD EPYC)."]}}